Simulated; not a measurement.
{"formula": "Ca4Bi2Sb", "space_group": "I-42d", "property": "Bader charges", "method": {"name": "r²SCAN+rVV10, with Bader's analysis of the density", "program": "our DFT code", "known_error": "In our tests on over 100 crystals, our DFT code's and VASP's mean charges of an element differed by 0.01 e in the median, and by about 0.3 e at most, in perchlorates, where our DFT code's match a calculation with all the electrons."}, "notes": ["A Bader charge is not an oxidation state: in a salt it's usually smaller, and in an alloy it also counts how the atoms share the space.", "Our own script averages the atoms' charges, and gives any maximum of the density on a bond between two like atoms of a non-metal or metalloid to those atoms.", "Electrons between the atoms, as in an electride, count as an atom's unless the density has a maximum there.", "The values leave out spin–orbit coupling."], "caution": "The crystal's structure or ground state is in some doubt; see the notes after the results.", "structure": {"cell": {"a": 9.513, "c": 9.586}, "sites": [["Ca", "16e", 0.0729, 0.1778, 0.2973], ["Bi", "8d", 0.379, 0.25, 0.125], ["Sb", "4a", 0, 0, 0]], "relaxed_in": "r²SCAN+rVV10", "starting_structure": "a guess, made by putting other elements into another crystal's structure, and relaxing or resizing it with learned potentials"}, "values": {"mean_charges_e": {"Ca": 1.37, "Bi": -1.78, "Sb": -1.92}, "mean_basin_volumes_Å3": {"Ca": 15.6, "Bi": 51.8, "Sb": 50.8}}, "ground_state": {"method": "r²SCAN+rVV10", "program": "our DFT code", "energy_above_hull_meV_per_atom": 11, "magnetic_order": "none"}, "notes_on_the_results": {"notes": ["The remaining notes are on the crystal's structure and ground state.", "Spin–orbit coupling takes the ground state's density of states at the Fermi level from 0.68 to 0.43 per eV per atom. So large a change may come from a sharp peak, and is then unreliable."]}, "run_times": {"this_property": ["Our DFT code, r²SCAN+rVV10 single point with Bader charges (14 atoms, 6×6×6 k-mesh): 24 s on 16 vCPUs (AMD EPYC)."]}}